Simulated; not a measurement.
{"material": "P-3m1 Sb₂Te(0001) on P4₂/mnm TiO₂(100)", "family": "metals on semiconductors and insulators", "design": {"substrate": "TiO2", "film": "Sb2Te", "fit": 1}, "method": "One abrupt interface between two stoichiometric slabs in vacuum, at 0 K, with the film strained to the substrate. Indices are on the axes of each space group's standard setting. Each crystal was relaxed beforehand in r²SCAN+rVV10 in VASP. The learned potential PET-MAD ranked its faces and endings, and with D3 chose the arrangement, and but for magnetic metals and some other magnets set the film's thinning and inner displacements and each slab's far face, which DFT holds as they are. r²SCAN+rVV10 in our DFT code (PAW, 480 eV, dipole correction) relaxed up to 6 Å on each side of the interface, and the same atoms of each slab alone, for up to three pairs of endings. The values are those of the pair with the highest work of separation less the cost of its two cuts, which is the potential's less what the bare slabs gain in DFT. Band edges are those of the unstrained bulk crystals in HSE06, plus any spin–orbit shift from r²SCAN in VASP, lined up by the atoms' potentials in each slab's middle, and followed to the interface along any field there.", "check_against_measurements": {"summary": "The barriers were compared with published measurements on 249 pairs, whatever face was measured and with a pair's two barriers related by its measured gap, and were 0.45 eV off for electrons and 0.53 for holes (root mean square), with the largest misses on wide gaps. Their differences between two substrates under one metal beat predicting none, though for electrons only narrowly without the gaps of over 5 eV, but those between two metals on one substrate didn't: they were 0.44 eV off against 0.38, though 70% of those measured at 0.2 eV or more had the right sign. The works were compared with those of 62 pairs, mostly from liquid drops on ceramics or glass and then raised by 28% (the median by which the solid metals' calculated surface energies exceed their liquids' measured surface tensions), and were 0.76 J/m² too high on average, most of all on nitrides, SiC and diamond, and their differences were worse than predicting none (1.04 against 0.54 J/m²). The dipole is unchecked. Where two metals' barriers were calculated to differ by 0.65 eV or more, the measured difference was typically a third of that, so a ranking of metals is the calculation's, and may not hold in real contacts. The 25 electron barriers that were calculated at 0.6 eV or less, with 1.5 eV or more for holes, were 0.5 eV too low on average. About a fifth of the library was added after this comparison: most of its magnets, ordered alloys and semimetals, every crystal of over 24 atoms, and those with Pr, Nd or a noble gas. Eleven electron barriers with those metals, seven of them Cr's, were then 0.77 eV off, or 0.43 without Cr on BN, which was 2.2 eV too low. Three more were stopped unfinished.", "properties": {"electron barrier": {"bar": "missed, with an error in a change of substrate of 0.63 eV, against a bar of 0.40 and 1.31 for predicting no change", "least_change_taken_as_resolved": "0.65 eV"}, "hole barrier": {"bar": "missed, with an error in a change of substrate of 0.80 eV, against a bar of 0.40 and 1.71 for predicting no change", "least_change_taken_as_resolved": "0.8 eV"}}, "failed": {"a barrier's change between two metals on one substrate": "an error of 0.44 eV, against a bar of 0.40 and 0.38 for predicting no change", "work of separation": "an error in a change of 1.04 J/m², against a bar of 0.45 and 0.54 for predicting no change"}}, "known_limit": "Against measurements of liquid metals on crystals with a gap, this method's works of separation did worse than predicting no change. They are those of ideal, clean faces, and can be many times the measured ones, above all on diamond, SiC and nitrides.", "warnings": ["Nothing tests how far the two crystals would react in time, or whether this interface could be grown. Other faces, endings or oxygen contents can give very different values."], "caution": "Some of these results are doubtful; see the notes after them.", "substrate": {"formula": "TiO2", "space_group": "P4_2/mnm", "lattice_lengths_A": [4.587, 4.587, 2.957], "face": "(100)", "cells_in_the_ending": 1, "outer_planes_before_relaxing": "O, Ti at 0.9 Å, O at 1.8 Å, O at 2.3 Å", "on_the_relaxed_bare_face": "each element's outermost atom lies at a depth of 0.0 Å for O and 1.0 Å for Ti", "hse06_gap_eV": 3.37, "r2scan_rvv10_gap_without_spin_orbit_coupling_eV": 2.21, "spin_orbit_coupling_included": false, "bare_ionisation_energy_eV": 8.38, "bare_electron_affinity_eV": 5.0}, "film": {"formula": "Sb2Te", "space_group": "P-3m1", "lattice_lengths_A": [4.316, 4.316, 17.768], "face": "(0001)", "cells_in_the_ending": 1, "outer_planes_before_relaxing": "Sb, Sb at 1.5 Å", "on_the_relaxed_bare_face": "each element's outermost atom lies at a depth of 0.0 Å for Sb and 8.1 Å for Te", "note": "The lattice lengths are the unstrained crystal's, and the bare levels the strained film's.", "bare_work_function_eV": 4.18}, "fit": "7 cells of Sb₂Te(0001) on 8 of TiO₂(100), with [1-100] along [01-2], in 108.5 Å² and 255 atoms; the film is strained by +0.1% and −4.0% in the plane and +3.2% along its normal", "values": {"electron_barrier_eV": 0.48, "hole_barrier_eV": 2.9, "work_of_separation_J_per_m2": 0.27, "shortest_distance_across_A": 2.95, "interface_dipole_eV": -1.3}, "standard_errors": {"work_of_separation_J_per_m2": 0.01, "electron_barrier_eV": 0.2, "hole_barrier_eV": 0.2, "interface_dipole_eV": 0.2, "shortest_distance_across_A": 0.07}, "definitions": {"electron_barrier_eV": "The substrate's conduction edge less the Fermi level.", "hole_barrier_eV": "The Fermi level less the substrate's valence edge.", "work_of_separation_J_per_m2": "The energy to part the interface into two relaxed slabs, with the film still strained.", "shortest_distance_across_A": "The shortest distance between an atom of the substrate and one of the film.", "interface_dipole_eV": "How far joining raises the film's levels against the substrate's, from where a common vacuum level puts them.", "standard_errors": "Rough allowances for tied endings, a field in a slab, charge in r²SCAN's bands or a semimetal's gap on the k-mesh. They aren't statistical, and leave out the method's own error."}, "search": ["the learned potential PET-MAD, with D3's dispersion, relaxed 32 placings of 2 pairs of endings, and has a work of separation of 0.42 J/m² for this one", "TiO₂ ends, before relaxing and in one cell of its face, in O, Ti at 0.9 Å, O at 1.8 Å, O at 2.3 Å", "Sb₂Te ends, before relaxing and in one cell of its face, in Sb, Sb at 1.5 Å"], "other_endings": ["in the same DFT with Sb₂Te ending in Te, Sb at 1.7 Å, which ranks 0.02 J/m² behind: electron barrier 0.48 eV, hole barrier 2.90 eV, dipole −1.23 eV and work of separation 0.25 J/m², with a bare work function of 4.25 eV for Sb₂Te and Te–O nearest across (its joined cell's furthest atom, of O, moved 0.38 Å; less sure, for charge in r²SCAN's own bands)", "another pair of endings ties with the first, in this ranking or in the potential's alone, so its values could have come first"], "bonding": "shortest distance across 2.95 Å (Sb–O, the film's atom first); contacts within 1.17 times their covalent radii and 0.7 Å of both atoms' shortest: none", "structure": {"cell_A": [[5.915, 4.587, 0.0], [-11.83, 9.175, 0.0], [0.0, 0.0, 50.4]], "symbols": "O Ti O O Ti O O Ti O O Ti O O Ti O O Ti O O Ti O O Ti O O Ti O O Ti O O Ti O O Ti O O Ti O O Ti O O Ti O O Ti O O Ti O O Ti O O Ti O O Ti O O Ti O O Ti O O Ti O O Ti O O Ti O O Ti O O Ti O O Ti O O Ti O O Ti O O Ti O O Ti O O Ti O O Ti O O Ti O O Ti O O Ti O O Ti O O Ti O O Ti O O Ti O O Ti O O Ti O O Ti O O Ti O O Ti O O Ti O O Ti O O Ti O O Ti O O Ti O O Ti O O Ti O O Ti O O Ti O O Ti O O Ti O O Ti O O Ti O O Ti O O Ti O O Ti O O Ti O O Ti O Te Sb Te Sb Te Sb Sb Sb Sb Te Sb Te Sb Te Sb Sb Sb Sb Te Sb Te Sb Te Sb Sb Sb Sb Te Sb Te Sb Te Sb Sb Sb Sb Te Sb Te Sb Te Sb Sb Sb Sb Te Sb Te Sb Te Sb Sb Sb Sb Te Sb Te Sb Te Sb Sb Sb Sb", "substrate_atoms": 192, "positions_from_the_learned_potential_A": [[-8.87, 10.89, 7.1], [-7.4, 11.39, 8.08], [2.96, 3.41, 8.86], [-7.39, 10.18, 9.45], [-8.88, 9.14, 10.32], [4.44, 3.74, 11.22], [-8.87, 10.62, 11.73], [-7.39, 11.47, 12.63], [2.96, 3.19, 13.53], [-7.39, 10.07, 14.03], [-8.87, 9.18, 14.93], [4.44, 3.69, 15.83], [-8.87, 10.57, 16.32], [-7.39, 11.47, 17.22], [2.96, 3.19, 18.12], [-7.39, 10.07, 18.62], [-8.87, 9.18, 19.51], [4.43, 3.75, 20.44], [-8.87, 10.62, 20.95], [-7.39, 11.45, 21.81], [2.95, 3.3, 22.73], [-7.4, 10.3, 23.3], [-8.88, 9.1, 24.05], [4.44, 4.04, 25.09], [-5.92, 6.3, 7.1], [-4.44, 6.8, 8.08], [-5.91, 8.0, 8.86], [-4.44, 5.59, 9.45], [-0.01, 9.14, 10.32], [-4.44, 8.33, 11.22], [-5.91, 6.04, 11.73], [-4.44, 6.88, 12.63], [-5.91, 7.78, 13.53], [-4.44, 5.49, 14.03], [-5.91, 4.59, 14.93], [-4.44, 8.28, 15.83], [-5.91, 5.98, 16.32], [-4.44, 6.88, 17.22], [-5.91, 7.78, 18.12], [-4.44, 5.49, 18.62], [-5.91, 4.59, 19.51], [-4.44, 8.35, 20.45], [-5.91, 6.05, 20.95], [-4.43, 6.88, 21.82], [-5.91, 7.9, 22.74], [-4.45, 5.72, 23.29], [-0.0, 9.13, 24.05], [-4.44, 8.71, 25.12], [-5.92, 10.89, 7.1], [-4.44, 11.39, 8.08], [-5.91, 12.59, 8.86], [-4.44, 10.18, 9.45], [-5.92, 9.14, 10.32], [-10.35, 8.33, 11.22], [-5.91, 10.62, 11.73], [-4.44, 11.47, 12.63], [-5.91, 12.37, 13.53], [-4.44, 10.07, 14.03], [-5.91, 9.18, 14.93], [-10.35, 8.28, 15.83], [-5.91, 10.57, 16.32], [-4.44, 11.47, 17.22], [-5.91, 12.37, 18.12], [-4.44, 10.07, 18.62], [-5.91, 9.18, 19.51], [-10.35, 8.34, 20.44], [-5.92, 10.63, 20.94], [-4.43, 11.44, 21.8], [-5.92, 12.48, 22.71], [-4.44, 10.3, 23.27], [-5.93, 9.13, 24.07], [-10.35, 8.56, 25.06], [-2.96, 6.3, 7.1], [-1.48, 6.8, 8.08], [-2.95, 8.0, 8.86], [-1.48, 5.59, 9.45], [-2.97, 4.55, 10.32], [-1.48, 8.33, 11.22], [-2.96, 6.04, 11.73], [-1.48, 6.88, 12.63], [-2.96, 7.78, 13.53], [-1.48, 5.49, 14.03], [-2.96, 4.59, 14.93], [-1.48, 8.28, 15.83], [-2.96, 5.98, 16.32], [-1.48, 6.88, 17.22], [-2.96, 7.78, 18.12], [-1.48, 5.49, 18.62], [-2.96, 4.59, 19.51], [-1.48, 8.34, 20.45], [-2.96, 6.04, 20.96], [-1.48, 6.87, 21.82], [-2.96, 7.9, 22.74], [-1.48, 5.72, 23.31], [-2.96, 4.53, 24.04], [-1.48, 8.66, 25.1], [-2.96, 10.89, 7.1], [-7.4, 6.8, 8.08], [-8.87, 8.0, 8.86], [-1.48, 10.18, 9.45], [-2.97, 9.14, 10.32], [-7.39, 8.33, 11.22], [-2.96, 10.62, 11.73], [-7.39, 6.88, 12.63], [-8.87, 7.78, 13.53], [-1.48, 10.07, 14.03], [-2.96, 9.18, 14.93], [-7.39, 8.28, 15.83], [-2.96, 10.57, 16.32], [-7.39, 6.88, 17.22], [-8.87, 7.78, 18.12], [-1.48, 10.07, 18.62], [-2.96, 9.18, 19.51], [-7.39, 8.34, 20.44], [-2.95, 10.63, 20.94], [-7.38, 6.87, 21.81], [-8.87, 7.89, 22.71], [-1.48, 10.3, 23.3], [-2.95, 9.14, 24.07], [-7.4, 8.63, 25.09], [-0.0, 1.71, 7.1], [1.48, 2.21, 8.08], [0.0, 3.41, 8.86], [-10.35, 10.18, 9.45], [-5.92, 13.73, 10.32], [1.48, 3.74, 11.22], [0.0, 1.45, 11.73], [1.48, 2.29, 12.63], [-0.0, 3.19, 13.53], [-10.35, 10.07, 14.03], [0.0, 0.0, 14.93], [1.48, 3.69, 15.83], [-0.0, 1.4, 16.32], [1.48, 2.29, 17.22], [-0.0, 3.19, 18.12], [-10.35, 10.07, 18.62], [0.0, 0.0, 19.51], [1.48, 3.75, 20.44], [0.0, 1.44, 20.95], [1.49, 2.27, 21.82], [0.0, 3.3, 22.7], [-10.36, 10.29, 23.32], [-5.91, 13.68, 24.06], [1.46, 4.02, 25.07], [-0.0, 6.3, 7.1], [1.48, 6.8, 8.08], [0.0, 8.0, 8.86], [1.48, 5.59, 9.45], [-0.01, 4.55, 10.32], [-4.44, 3.74, 11.22], [0.0, 6.04, 11.73], [1.48, 6.88, 12.63], [0.0, 7.78, 13.53], [1.48, 5.49, 14.03], [0.0, 4.59, 14.93], [-4.44, 3.69, 15.83], [-0.0, 5.98, 16.32], [1.48, 6.88, 17.22], [0.0, 7.78, 18.12], [1.48, 5.49, 18.62], [0.0, 4.59, 19.51], [-4.44, 3.75, 20.45], [-0.01, 6.04, 20.96], [1.48, 6.86, 21.81], [0.0, 7.89, 22.73], [1.48, 5.71, 23.3], [-0.0, 4.52, 24.03], [-4.43, 4.08, 25.09], [2.96, 6.3, 7.1], [-1.48, 2.21, 8.08], [-2.95, 3.41, 8.86], [4.44, 5.59, 9.45], [2.95, 4.55, 10.32], [-1.48, 3.74, 11.22], [2.96, 6.04, 11.73], [-1.48, 2.29, 12.63], [-2.96, 3.19, 13.53], [4.44, 5.49, 14.03], [2.96, 4.59, 14.93], [-1.48, 3.69, 15.83], [2.96, 5.98, 16.32], [-1.48, 2.29, 17.22], [-2.96, 3.19, 18.12], [4.44, 5.49, 18.62], [2.96, 4.59, 19.51], [-1.48, 3.75, 20.44], [2.95, 6.04, 20.95], [-1.47, 2.27, 21.82], [-2.97, 3.31, 22.71], [4.43, 5.7, 23.29], [2.95, 4.52, 24.06], [-1.48, 3.98, 25.02], [-6.17, 5.7, 43.3], [-3.9, 4.84, 41.58], [-4.14, 7.28, 39.58], [-6.06, 5.78, 37.62], [-3.79, 4.92, 35.89], [-4.12, 7.29, 33.21], [-6.07, 5.78, 31.64], [-3.8, 4.94, 29.36], [-3.98, 7.27, 27.64], [2.28, 7.01, 43.3], [-1.36, 1.57, 41.58], [-1.6, 4.0, 39.58], [2.39, 7.09, 37.62], [-1.26, 1.64, 35.89], [-1.59, 4.01, 33.21], [2.38, 7.09, 31.67], [-1.22, 1.67, 29.4], [-1.49, 4.08, 27.86], [-1.95, 6.36, 43.3], [0.33, 5.5, 41.58], [0.09, 7.93, 39.58], [-1.84, 6.44, 37.62], [0.43, 5.57, 35.89], [0.1, 7.94, 33.21], [-1.85, 6.44, 31.66], [0.47, 5.6, 29.4], [0.22, 7.98, 27.79], [4.81, 3.74, 43.3], [-4.74, 12.05, 41.58], [-10.9, 9.9, 39.58], [-6.91, 12.99, 37.62], [-4.64, 12.13, 35.89], [0.95, 0.73, 33.21], [-6.91, 12.99, 31.65], [-4.6, 12.15, 29.16], [1.0, 0.88, 27.73], [0.59, 3.08, 43.3], [2.86, 2.22, 41.58], [2.62, 4.65, 39.58], [0.7, 3.16, 37.62], [-8.86, 11.47, 35.89], [2.64, 4.67, 33.21], [0.7, 3.16, 31.66], [-8.8, 11.51, 29.23], [2.74, 4.82, 27.8], [-4.48, 9.63, 43.3], [-2.21, 8.78, 41.58], [-8.36, 6.62, 39.58], [-4.37, 9.72, 37.62], [-2.1, 8.85, 35.89], [-8.35, 6.63, 33.21], [-4.38, 9.71, 31.64], [-2.12, 8.87, 29.22], [-8.27, 6.67, 27.58], [-8.71, 8.98, 43.3], [-6.43, 8.12, 41.58], [-6.67, 10.55, 39.58], [-8.6, 9.06, 37.62], [-6.33, 8.19, 35.89], [-6.66, 10.56, 33.21], [-8.6, 9.06, 31.64], [-6.3, 8.21, 29.1], [-6.55, 10.67, 27.59]], "relaxed_positions_A": [[-8.87, 10.89, 7.1], [-7.4, 11.39, 8.08], [2.96, 3.41, 8.86], [-7.39, 10.18, 9.45], [-8.88, 9.14, 10.32], [4.44, 3.74, 11.22], [-8.87, 10.62, 11.73], [-7.39, 11.47, 12.63], [2.96, 3.19, 13.53], [-7.39, 10.07, 14.03], [-8.87, 9.18, 14.93], [4.44, 3.69, 15.83], [-8.87, 10.57, 16.32], [-7.39, 11.47, 17.22], [2.96, 3.19, 18.12], [-7.39, 10.07, 18.62], [-8.87, 9.18, 19.51], [4.43, 3.73, 20.42], [-8.87, 10.6, 20.95], [-7.39, 11.45, 21.82], [2.96, 3.3, 22.71], [-7.39, 10.29, 23.29], [-8.88, 9.09, 24.05], [4.44, 4.02, 25.07], [-5.92, 6.3, 7.1], [-4.44, 6.8, 8.08], [-5.91, 8.0, 8.86], [-4.44, 5.59, 9.45], [-0.01, 9.14, 10.32], [-4.44, 8.33, 11.22], [-5.91, 6.04, 11.73], [-4.44, 6.88, 12.63], [-5.91, 7.78, 13.53], [-4.44, 5.49, 14.03], [-5.91, 4.59, 14.93], [-4.44, 8.28, 15.83], [-5.91, 5.98, 16.32], [-4.44, 6.88, 17.22], [-5.91, 7.78, 18.12], [-4.44, 5.49, 18.62], [-5.91, 4.59, 19.51], [-4.44, 8.32, 20.43], [-5.91, 6.03, 20.94], [-4.43, 6.88, 21.82], [-5.91, 7.9, 22.72], [-4.44, 5.7, 23.28], [0.0, 9.12, 24.05], [-4.44, 8.68, 25.09], [-5.92, 10.89, 7.1], [-4.44, 11.39, 8.08], [-5.91, 12.59, 8.86], [-4.44, 10.18, 9.45], [-5.92, 9.14, 10.32], [-10.35, 8.33, 11.22], [-5.91, 10.62, 11.73], [-4.44, 11.47, 12.63], [-5.91, 12.37, 13.53], [-4.44, 10.07, 14.03], [-5.91, 9.18, 14.93], [-10.35, 8.28, 15.83], [-5.91, 10.57, 16.32], [-4.44, 11.47, 17.22], [-5.91, 12.37, 18.12], [-4.44, 10.07, 18.62], [-5.91, 9.18, 19.51], [-10.35, 8.31, 20.42], [-5.92, 10.61, 20.94], [-4.43, 11.44, 21.81], [-5.92, 12.48, 22.7], [-4.43, 10.29, 23.27], [-5.92, 9.13, 24.07], [-10.34, 8.53, 25.03], [-2.96, 6.3, 7.1], [-1.48, 6.8, 8.08], [-2.95, 8.0, 8.86], [-1.48, 5.59, 9.45], [-2.97, 4.55, 10.32], [-1.48, 8.33, 11.22], [-2.96, 6.04, 11.73], [-1.48, 6.88, 12.63], [-2.96, 7.78, 13.53], [-1.48, 5.49, 14.03], [-2.96, 4.59, 14.93], [-1.48, 8.28, 15.83], [-2.96, 5.98, 16.32], [-1.48, 6.88, 17.22], [-2.96, 7.78, 18.12], [-1.48, 5.49, 18.62], [-2.96, 4.59, 19.51], [-1.48, 8.32, 20.43], [-2.96, 6.03, 20.94], [-1.48, 6.87, 21.82], [-2.96, 7.9, 22.72], [-1.48, 5.71, 23.29], [-2.96, 4.52, 24.04], [-1.47, 8.62, 25.07], [-2.96, 10.89, 7.1], [-7.4, 6.8, 8.08], [-8.87, 8.0, 8.86], [-1.48, 10.18, 9.45], [-2.97, 9.14, 10.32], [-7.39, 8.33, 11.22], [-2.96, 10.62, 11.73], [-7.39, 6.88, 12.63], [-8.87, 7.78, 13.53], [-1.48, 10.07, 14.03], [-2.96, 9.18, 14.93], [-7.39, 8.28, 15.83], [-2.96, 10.57, 16.32], [-7.39, 6.88, 17.22], [-8.87, 7.78, 18.12], [-1.48, 10.07, 18.62], [-2.96, 9.18, 19.51], [-7.39, 8.32, 20.42], [-2.95, 10.61, 20.94], [-7.39, 6.87, 21.81], [-8.87, 7.89, 22.68], [-1.48, 10.29, 23.29], [-2.95, 9.13, 24.07], [-7.4, 8.59, 25.06], [-0.0, 1.71, 7.1], [1.48, 2.21, 8.08], [0.0, 3.41, 8.86], [-10.35, 10.18, 9.45], [-5.92, 13.73, 10.32], [1.48, 3.74, 11.22], [0.0, 1.45, 11.73], [1.48, 2.29, 12.63], [0.0, 3.19, 13.53], [-10.35, 10.07, 14.03], [0.0, 0.0, 14.93], [1.48, 3.69, 15.83], [0.0, 1.4, 16.32], [1.48, 2.29, 17.22], [0.0, 3.19, 18.12], [-10.35, 10.07, 18.62], [0.0, 0.0, 19.51], [1.48, 3.72, 20.43], [0.0, 1.42, 20.94], [1.48, 2.27, 21.82], [-0.0, 3.3, 22.69], [-10.35, 10.28, 23.31], [-5.91, 13.68, 24.07], [1.46, 3.99, 25.05], [-0.0, 6.3, 7.1], [1.48, 6.8, 8.08], [0.0, 8.0, 8.86], [1.48, 5.59, 9.45], [-0.01, 4.55, 10.32], [-4.44, 3.74, 11.22], [0.0, 6.04, 11.73], [1.48, 6.88, 12.63], [0.0, 7.78, 13.53], [1.48, 5.49, 14.03], [0.0, 4.59, 14.93], [-4.44, 3.69, 15.83], [0.0, 5.98, 16.32], [1.48, 6.88, 17.22], [0.0, 7.78, 18.12], [1.48, 5.49, 18.62], [0.0, 4.59, 19.51], [-4.44, 3.73, 20.42], [-0.0, 6.02, 20.94], [1.48, 6.86, 21.82], [0.0, 7.89, 22.71], [1.48, 5.69, 23.29], [0.0, 4.51, 24.04], [-4.43, 4.05, 25.07], [2.96, 6.3, 7.1], [-1.48, 2.21, 8.08], [-2.95, 3.41, 8.86], [4.44, 5.59, 9.45], [2.95, 4.55, 10.32], [-1.48, 3.74, 11.22], [2.96, 6.04, 11.73], [-1.48, 2.29, 12.63], [-2.96, 3.19, 13.53], [4.44, 5.49, 14.03], [2.96, 4.59, 14.93], [-1.48, 3.69, 15.83], [2.96, 5.98, 16.32], [-1.48, 2.29, 17.22], [-2.96, 3.19, 18.12], [4.44, 5.49, 18.62], [2.96, 4.59, 19.51], [-1.48, 3.73, 20.42], [2.95, 6.02, 20.94], [-1.48, 2.26, 21.82], [-2.96, 3.3, 22.69], [4.43, 5.69, 23.28], [2.96, 4.51, 24.07], [-1.48, 3.99, 25.02], [-6.15, 5.72, 43.37], [-3.88, 4.86, 41.66], [-4.12, 7.29, 39.66], [-6.04, 5.8, 37.7], [-3.77, 4.94, 35.96], [-4.1, 7.3, 33.28], [-6.06, 5.79, 31.73], [-3.81, 4.92, 29.44], [-3.99, 7.24, 27.72], [2.3, 7.03, 43.37], [-1.34, 1.58, 41.66], [-1.58, 4.02, 39.66], [2.41, 7.11, 37.7], [-1.24, 1.66, 35.96], [-1.57, 4.03, 33.28], [2.39, 7.1, 31.74], [-1.21, 1.65, 29.48], [-1.5, 4.07, 27.96], [-1.93, 6.37, 43.37], [0.35, 5.52, 41.66], [0.11, 7.95, 39.66], [-1.82, 6.46, 37.7], [0.45, 5.59, 35.96], [0.12, 7.96, 33.28], [-1.84, 6.45, 31.74], [0.46, 5.59, 29.48], [0.2, 7.95, 27.86], [4.83, 3.75, 43.37], [-4.72, 12.07, 41.66], [-10.88, 9.91, 39.66], [-6.89, 13.01, 37.7], [-4.62, 12.14, 35.96], [0.97, 0.75, 33.28], [-6.9, 13.0, 31.73], [-4.6, 12.15, 29.18], [0.97, 0.89, 27.77], [0.61, 3.1, 43.37], [2.88, 2.24, 41.66], [2.64, 4.67, 39.66], [0.72, 3.18, 37.7], [-8.84, 11.49, 35.96], [2.66, 4.68, 33.28], [0.71, 3.17, 31.74], [-8.79, 11.5, 29.26], [2.73, 4.83, 27.87], [-4.46, 9.65, 43.37], [-2.19, 8.79, 41.66], [-8.34, 6.64, 39.66], [-4.35, 9.73, 37.7], [-2.08, 8.87, 35.96], [-8.33, 6.65, 33.28], [-4.37, 9.73, 31.73], [-2.12, 8.87, 29.27], [-8.28, 6.65, 27.61], [-8.69, 9.0, 43.37], [-6.41, 8.14, 41.66], [-6.65, 10.57, 39.66], [-8.58, 9.08, 37.7], [-6.31, 8.21, 35.96], [-6.64, 10.58, 33.28], [-8.59, 9.07, 31.73], [-6.31, 8.2, 29.13], [-6.56, 10.67, 27.61]], "largest_force_eV_per_A": 0.02}, "notes_on_the_results": {"warnings": ["The Fermi level has reached r²SCAN's own conduction band, whose carriers hold it back, so the barriers are less sure. The edges are read just behind the relaxed atoms.", "Sb₂Te has few states at its Fermi level, which its faces, strain or doping can therefore move, and it's calculated without spin–orbit coupling. On this k-mesh its slab shows a gap of 0.23 eV, within which that level is unsure, and the standard errors allow half of it."]}, "run_times": ["structure search with the learned potential PET-MAD and D3 (255 atoms): 428 s on 16 vCPUs (AMD EPYC).", "r²SCAN+rVV10 potentials and edges of a bulk crystal in our DFT code (6 atoms): 4 s on 16 vCPUs (AMD EPYC).", "HSE06 band edges of a bulk crystal in our DFT code (6 atoms): 6 s on 16 vCPUs (AMD EPYC).", "r²SCAN+rVV10 relaxation of a slab in our DFT code, 5 runs (63 to 255 atoms): 31 to 752 s each on 16 vCPUs (AMD EPYC, Intel Xeon).", "r²SCAN+rVV10 single point of a slab in our DFT code, 2 runs (255 atoms): 531 to 647 s each on 60 vCPUs (Intel Xeon).", "r²SCAN+rVV10 single point of a slab in our DFT code, 3 runs (63 to 192 atoms): 57 to 370 s each on 16 vCPUs (AMD EPYC, Intel Xeon)."]}